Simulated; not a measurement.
{"material": "amorphous Si₈₁Al₁₉ oxide", "family": "silicate, aluminate and oxynitride glasses", "design": {"Al": 19, "Mg": 0, "Sr": 0, "La": 0, "Y": 0, "Sc": 0, "Ta": 0, "Ti": 0, "nitrogen": 0}, "nominal_atomic_percent": {"Si": 27.88, "Al": 6.54, "O": 65.58}, "method": "One small cell of this glass, which a learned potential quenched from the melt. r²SCAN in the DFT code relaxed the atoms without spin, in a cell whose volume the potential had set, and HSE06 was run on the result. A gap lies between a cell's highest filled and lowest empty levels at Γ, so tail and defect states count. The formation energy is from the elements' crystals and O₂ and N₂ molecules, with no correction. The quench is many orders of magnitude faster than any real melt's, and the glass has no hydrogen or pores, so a deposited film may be denser or lighter. This composition may crystallise or unmix when it is really melted.", "check_against_measurements": "None of these values has been checked against measurements.", "atoms_in_the_cell": {"Al": 4, "O": 52, "Si": 23}, "shows_crystalline_order": false, "formation_energy_ev_per_atom": -2.93, "r2scan_gap_ev": 5.618, "hse06_gap_ev": 6.719, "relaxation": {"converged": true, "steps": 6, "energy_change_ev": -0.084, "largest_force_left_ev_per_angstrom": 0.027}, "structure_from_the_learned_potential": {"cubic_cell_side_angstrom": 10.581, "positions_angstrom": {"Al": [[6.105, 6.442, 0.309], [7.893, 1.1, 4.644], [1.257, 2.448, 7.976], [6.014, 9.806, 3.914]], "O": [[1.85, 0.89, 7.516], [10.167, 2.67, 7.7], [7.22, 10.434, 10.578], [7.82, 9.869, 4.557], [4.381, 0.376, 6.69], [9.918, 6.804, 10.285], [6.558, 6.022, 2.24], [3.241, 1.929, 9.882], [2.406, 10.47, 5.098], [4.96, 4.356, 8.362], [5.189, 2.213, 0.994], [5.872, 8.111, 0.169], [8.476, 7.722, 1.633], [9.559, 9.464, 10.371], [0.77, 6.325, 3.438], [5.984, 0.942, 4.606], [9.177, 5.97, 8.008], [8.969, 5.413, 3.012], [2.799, 4.607, 9.905], [4.835, 3.874, 2.948], [2.367, 8.373, 3.353], [4.179, 6.408, 3.355], [2.965, 7.084, 5.518], [0.468, 8.263, 1.588], [3.187, 6.32, 7.966], [9.252, 1.55, 0.169], [0.952, 2.722, 9.969], [4.813, 8.724, 4.48], [7.59, 3.225, 8.138], [2.733, 8.958, 7.316], [9.822, 5.8, 5.525], [10.24, 8.658, 4.038], [0.822, 7.163, 7.155], [2.725, 3.219, 1.528], [5.646, 2.754, 6.467], [9.009, 1.737, 3.498], [8.62, 0.667, 8.483], [4.699, 10.426, 10.563], [9.43, 4.228, 10.143], [2.382, 3.725, 7.575], [0.085, 3.796, 4.179], [10.49, 3.087, 1.741], [4.705, 5.532, 0.819], [3.505, 2.212, 5.074], [8.266, 1.665, 6.158], [9.06, 8.132, 6.338], [6.089, 9.783, 2.227], [7.795, 7.44, 4.132], [1.119, 1.556, 3.595], [7.414, 5.848, 9.992], [3.626, 1.23, 2.866], [5.649, 1.831, 8.977]], "Si": [[5.967, 3.105, 8.024], [7.985, 6.645, 2.746], [8.668, 0.215, 10.027], [3.62, 7.699, 4.174], [10.072, 2.92, 0.21], [2.426, 7.388, 7.004], [9.879, 6.77, 6.813], [8.797, 8.557, 4.795], [2.578, 1.2, 4.144], [10.405, 2.487, 3.254], [10.237, 5.323, 4.057], [3.348, 4.754, 8.363], [4.961, 5.411, 2.392], [8.691, 2.079, 7.621], [5.973, 9.624, 0.645], [2.452, 3.183, 10.533], [4.88, 1.579, 5.711], [8.945, 5.682, 9.59], [0.837, 7.928, 3.124], [9.752, 8.095, 0.642], [4.129, 2.624, 2.153], [4.742, 1.405, 10.22], [2.797, 10.468, 6.712]]}}, "structure_relaxed_by_dft": {"cubic_cell_side_angstrom": 10.581, "positions_angstrom": {"Al": [[6.12, 6.468, 0.281], [7.91, 1.084, 4.659], [1.275, 2.42, 7.972], [6.003, 9.773, 3.946]], "O": [[1.847, 0.857, 7.516], [10.171, 2.641, 7.761], [7.218, 10.523, 0.083], [7.821, 9.852, 4.596], [4.381, 0.355, 6.71], [9.893, 6.82, 10.275], [6.544, 6.065, 2.219], [3.288, 1.974, 9.87], [2.413, 10.479, 5.095], [4.962, 4.336, 8.365], [5.192, 2.231, 1.01], [5.941, 8.143, 0.142], [8.463, 7.728, 1.639], [9.51, 9.458, 10.352], [0.755, 6.304, 3.396], [5.994, 0.926, 4.628], [9.187, 5.934, 7.999], [8.94, 5.421, 3.009], [2.796, 4.636, 9.875], [4.841, 3.912, 2.942], [2.337, 8.367, 3.33], [4.168, 6.441, 3.314], [2.919, 7.054, 5.479], [0.438, 8.281, 1.579], [3.215, 6.298, 7.916], [9.303, 1.546, 0.12], [0.994, 2.74, 9.983], [4.76, 8.737, 4.502], [7.598, 3.229, 8.138], [2.741, 8.926, 7.288], [9.814, 5.827, 5.497], [10.218, 8.605, 4.049], [0.831, 7.136, 7.146], [2.756, 3.267, 1.524], [5.661, 2.717, 6.5], [9.015, 1.694, 3.477], [8.547, 0.646, 8.467], [4.7, 10.43, 0.005], [9.462, 4.24, 10.157], [2.401, 3.692, 7.559], [0.03, 3.788, 4.192], [10.495, 3.081, 1.747], [4.717, 5.565, 0.789], [3.517, 2.203, 5.112], [8.319, 1.703, 6.141], [9.056, 8.122, 6.368], [6.064, 9.756, 2.258], [7.761, 7.442, 4.146], [1.127, 1.589, 3.625], [7.412, 5.821, 9.972], [3.629, 1.271, 2.88], [5.69, 1.827, 9.007]], "Si": [[5.98, 3.096, 8.043], [7.958, 6.664, 2.75], [8.645, 0.226, 10.02], [3.584, 7.699, 4.159], [10.109, 2.921, 0.2], [2.428, 7.363, 6.98], [9.885, 6.757, 6.81], [8.785, 8.524, 4.822], [2.591, 1.221, 4.163], [10.398, 2.481, 3.257], [10.213, 5.322, 4.033], [3.35, 4.736, 8.341], [4.953, 5.439, 2.362], [8.687, 2.07, 7.633], [5.982, 9.643, 0.664], [2.486, 3.215, 10.527], [4.884, 1.56, 5.744], [8.951, 5.677, 9.585], [0.81, 7.908, 3.105], [9.718, 8.105, 0.637], [4.139, 2.651, 2.16], [4.765, 1.412, 10.24], [2.803, 10.442, 6.713]]}}, "run_times": ["a learned potential's quench at 7 K/ps in LAMMPS, 4 melts to a run, 4 runs (398 to 401 atoms): 3,487 to 4,278 s each on 4 vCPUs (AMD EPYC).", "a learned potential's quench of 6 small cells in LAMMPS (81 atoms): 221 s on 4 vCPUs (AMD EPYC).", "r²SCAN relaxation, 6 runs (79 to 81 atoms): 23 to 56 s each on 16 vCPUs (Intel Xeon).", "r²SCAN single point, 6 runs (79 to 81 atoms): 6 to 12 s each on 16 vCPUs (Intel Xeon).", "HSE06 single point, 6 runs (79 to 81 atoms): 12 to 32 s each on 16 vCPUs (AMD EPYC, Intel Xeon)."]}